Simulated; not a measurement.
{"title": "F dissolved in ordered TiAlN₂, between its sites and at its vacancies", "series": ["F in conducting nitrides, at vacancies", "F in conducting nitrides, between the sites", "Light impurities in ordered TiAlN₂, at Al vacancies", "Light impurities in ordered TiAlN₂, at N vacancies", "Light impurities in ordered TiAlN₂, at Ti vacancies", "Light impurities in ordered TiAlN₂, between the sites"], "method": "Plane-wave PAW DFT in VASP 6.6.1, in a neutral periodic cell of the ideal crystal, of fixed size, with no spin–orbit coupling. The supercells have no spin, though PBEsol tested the guest's main structures for a moment. The learned potentials PET-OMat-S 1.0 and PET-MAD-S 1.6 proposed structures and shaped the optimiser's steps, and give none of the values. r²SCAN relaxed them with quicker settings: a coarse 2×2×2 k-mesh, a smearing of 0.2 eV, a cutoff of 400 eV, and softer PAW datasets, some with fewer semicore shells. Those also gave the guest's force constants, by central differences with the host held still. Its final energies are single points at 500 eV, with the recommended or harder datasets, on a 5×5×5 mesh in the coarse mesh's density (Harris's energy), extrapolated from a smearing of 0.1 eV to none. For those each structure was given any symmetry that it had within 0.1 Å, and stretched to those datasets' lattice, which was relaxed at 800 eV. r²SCAN+rVV10, PBEsol and RPBE gave single points at those structures on the coarse mesh, stretched to each one's own lattice (for r²SCAN+rVV10 only to first order, by the pressure), and take r²SCAN's correction for the mesh and its force constants. Each relaxed its own gases and elements.", "search": "Each potential relaxed the guest from starts all over the crystal and within 2.8 Å of each vacancy, and shook the lowest forms. Forms with a neighbour of another element in the vacancy, and the guest at that neighbour's site, were also sought. r²SCAN screened the unlike low ones by single points, and relaxed the likeliest. A lower form can be missed, and the guest meets no other defect or guest. Twenty random cases were searched again, harder and from another seed but with the same potentials. They gave no lower interstitial, and one trap that was 0.04 eV lower. ", "definitions": "A solution energy is that of putting one guest atom in the crystal, in the lowest form found, and is positive where that costs energy. It's static unless it has the zero-point energies, of the guest and the gas alone. At a vacancy the guest may take the empty site or lie beside it, and the removed atom joins its own pure element (face-centred cubic Al; N₂ gas; hexagonal close-packed Ti), so those energies are lower in a crystal that is poor in that element, and the sites are not for one equilibrium. A binding energy is that gained when an interstitial guest meets a vacancy that is already there. A solubility is the guests per host atom in equilibrium with 1 bar of each named gas, for an ideal gas and guests that don't meet. Above about −2 it only says how far the guest's activity must fall for the solution to be dilute, and any compound that the guest forms with the host would cap it. Values at a temperature count the guest's own harmonic vibrations and its equivalent places, but not the host's vibrations, expansion, melting or changes of phase, which can be worth a decade or two. A relaxation volume is the defect's swelling of the crystal at a fixed shape: the rise in the cell's pressure times its volume, over the bulk modulus for an even scaling of the perfect crystal. A free crystal's can differ much where the crystal is anisotropic or its atoms shift under pressure, and a small one even in sign. The strain energy is roughly what the even swelling would release, and hasn't been taken off.", "known_errors": "We found no sound measurement for this sort of guest and host, so these values are unchecked. In tests, a still finer mesh moved solution and binding energies by up to 0.07 eV (6%) in eight cases, harder datasets at 600 eV by up to 0.04 eV (1%) in six, and a self-consistent density moved five solution energies by up to 0.03 eV (1%). Seventeen metals' vacancies were within 3% of a second program's. The fine mesh's own correction can be 0.6 eV (20 to 60%), so the other methods, which borrow it, aren't wholly independent. The cell's size wasn't tested. Relaxation volumes come from the coarse mesh, and were up to 12% off for five interstitials, and probably about 20% for copper's vacancy, though one doubtful test gave 50%.", "host": {"name": "ordered TiAlN₂", "structure": "rock salt with its two metals in the γ-LiFeO₂ order, as a model of the random alloy", "space_group": "I4_1/amd (141)", "r²SCAN lattice constants, Å": [4.155, 4.155, 8.318], "r²SCAN bulk modulus, under a uniform stretch with no relaxation, GPa": 278, "supercell": "128 sites, about 12 Å or more from their images", "formation energy, eV per atom": {"r²SCAN": -1.56, "r²SCAN+rVV10": -1.63, "PBEsol": -1.52, "RPBE": -1.14}, "r²SCAN mean Bader charges, e": {"Ti": 1.82, "Al": 2.46, "N": -2.14}}, "forms": {"as an interstitial": {"solution energy, eV": {"from F₂ gas": {"static": {"r²SCAN": 1.87, "r²SCAN+rVV10": 1.85, "PBEsol": 1.89, "RPBE": 1.95}, "with zero-point energies": {"r²SCAN": 1.9, "r²SCAN+rVV10": 1.89, "PBEsol": 1.93, "RPBE": 1.99}}, "from HF, leaving H₂": {"static": {"r²SCAN": 4.69, "r²SCAN+rVV10": 4.67, "PBEsol": 4.69, "RPBE": 4.65}, "with zero-point energies": {"r²SCAN": 4.65, "r²SCAN+rVV10": 4.63, "PBEsol": 4.65, "RPBE": 4.6}}}, "agreement": "r²SCAN, r²SCAN+rVV10, PBEsol and RPBE put the static solution energy from F₂ gas from 1.85 to 1.95 eV, a spread of 5% of r²SCAN's value.", "log₁₀ of the solubility in this form": {"under F₂": {"100 °C": {"r²SCAN": -30.0, "r²SCAN+rVV10": -29.8, "PBEsol": -30.3, "RPBE": -31.2}, "400 °C": {"r²SCAN": -18.6, "r²SCAN+rVV10": -18.5, "PBEsol": -18.8, "RPBE": -19.2}, "800 °C": {"r²SCAN": -13.2, "r²SCAN+rVV10": -13.1, "PBEsol": -13.3, "RPBE": -13.6}}, "under HF and H₂": {"100 °C": {"r²SCAN": -67.4, "r²SCAN+rVV10": -67.2, "PBEsol": -67.4, "RPBE": -66.9}, "400 °C": {"r²SCAN": -39.5, "r²SCAN+rVV10": -39.3, "PBEsol": -39.5, "RPBE": -39.2}, "800 °C": {"r²SCAN": -26.4, "r²SCAN+rVV10": -26.3, "PBEsol": -26.4, "RPBE": -26.2}}}, "r²SCAN's lowest form": {"form": "The guest is on a site of N, 0.4 Å from its centre. Site with no atom of its own within 0.7 Å: N (3.2 Å from the guest). An atom of N (2.3 Å from the guest) lies off the sites, or shares one. An atom of N (3.7 Å from the guest) lies off the sites, or shares one.", "guest's nearest atoms' distances, Å": {"Al": [1.91, 2.32], "Ti": [2.21, 2.24, 2.24], "N": [2.29]}, "guest's Bader charge, e": -0.92, "guest's Bader volume, Å³": 9.4, "quanta of the guest's vibrations, meV": [38, 42, 53], "relaxation volume, Å³": 12.6, "strain energy of the fixed cell, eV": 0.12, "atoms around the guest (x y z from it, Å)": "Al 0.00 1.91 0.05; Ti 0.00 -0.32 -2.19; Ti -2.20 -0.37 0.09; Ti 2.20 -0.37 0.09; N 0.00 -1.78 1.44; Al 0.00 -0.16 2.32; N 0.00 1.73 -1.91; N 0.00 1.73 2.02; Al 0.00 -2.68 -0.14; N 2.07 1.72 -0.03; N -2.07 1.72 -0.03; N 2.06 -0.35 -2.11; N -2.06 -0.35 -2.11; N -2.10 -0.32 2.26; N 2.10 -0.32 2.26; N 0.00 -2.43 -1.97; N -2.11 -2.45 -0.08; N 2.11 -2.45 -0.08; Al 2.09 1.72 -2.01; Al -2.09 1.72 -2.01; Ti -2.12 1.73 2.14; Ti 2.12 1.73 2.14"}}, "at the Al vacancy": {"lone vacancy's formation energy, eV": {"r²SCAN": 0.95, "r²SCAN+rVV10": 1.09, "PBEsol": 1.53, "RPBE": 0.77}, "solution energy, with the making of the vacancy, eV": {"from F₂ gas": {"static": {"r²SCAN": 1.47, "r²SCAN+rVV10": 1.51, "PBEsol": 2.27, "RPBE": 1.74}, "with zero-point energies": {"r²SCAN": 1.52, "r²SCAN+rVV10": 1.55, "PBEsol": 2.32, "RPBE": 1.79}}, "from HF, leaving H₂": {"static": {"r²SCAN": 4.3, "r²SCAN+rVV10": 4.33, "PBEsol": 5.07, "RPBE": 4.44}, "with zero-point energies": {"r²SCAN": 4.26, "r²SCAN+rVV10": 4.29, "PBEsol": 5.04, "RPBE": 4.41}}}, "binding energy, eV": {"static": {"r²SCAN": 1.35, "r²SCAN+rVV10": 1.43, "PBEsol": 1.15, "RPBE": 0.98}, "with zero-point energies": {"r²SCAN": 1.34, "r²SCAN+rVV10": 1.42, "PBEsol": 1.13, "RPBE": 0.97}}, "agreement": "r²SCAN, r²SCAN+rVV10, PBEsol and RPBE put the static binding energy from 0.98 to 1.43 eV, a spread of 33% of r²SCAN's value.", "log₁₀ of the vacancies per host atom that would trap half of the guests": {"100 °C": {"r²SCAN": -18.3, "r²SCAN+rVV10": -19.4, "PBEsol": -15.6, "RPBE": -13.3}, "400 °C": {"r²SCAN": -10.2, "r²SCAN+rVV10": -10.8, "PBEsol": -8.7, "RPBE": -7.5}, "800 °C": {"r²SCAN": -6.4, "r²SCAN+rVV10": -6.8, "PBEsol": -5.5, "RPBE": -4.7}}, "the lone vacancy, in r²SCAN": "Its lowest form found isn't the plain one. Site with no atom of its own within 0.7 Å: Ti (2.9 Å from the emptied site). An atom of Ti (0.0 Å from the emptied site) stands on a site of Al.", "in r²SCAN": {"form": "The guest lies 0.94 Å from the nearest site, which is one of Ti. Site with no atom of its own within 0.7 Å: Ti (0.9 Å from the guest). An atom of Ti (2.1 Å from the guest) stands on a site of Al.", "guest's nearest atoms' distances, Å": {"Al": [2.01], "Ti": [2.06, 2.13], "N": [2.09, 2.11, 2.12, 2.59]}, "guest's Bader charge, e": -0.77, "guest's Bader volume, Å³": 8.7, "quanta of the guest's vibrations, meV": [35, 60, 63], "relaxation volume, Å³": 7.3, "strain energy of the fixed cell, eV": 0.04, "atoms around the guest (x y z from it, Å)": "Al 1.33 1.36 0.63; Ti -0.52 1.39 -1.43; N 1.86 -0.64 0.72; N -0.68 -0.60 -1.91; N -0.64 1.86 0.78; Ti 1.45 -0.54 -1.47; N 1.53 1.62 -1.32; N -2.68 -0.50 0.53; N -0.50 -2.68 0.65; N -0.51 -0.51 2.85; Ti -0.50 -2.52 -1.51; Al -2.54 1.50 0.61; Al -2.58 -0.54 -1.46; Al 1.50 -2.56 0.62; Al -0.55 1.53 2.66; Ti 1.55 -0.54 2.71; N -2.60 1.55 -1.39; N 1.54 1.56 2.57; N 1.55 -2.67 -1.37"}}, "at the N vacancy": {"lone vacancy's formation energy, eV": {"r²SCAN": 4.16, "r²SCAN+rVV10": 4.33, "PBEsol": 3.82, "RPBE": 3.12}, "solution energy, with the making of the vacancy, eV": {"from F₂ gas": {"static": {"r²SCAN": 0.18, "r²SCAN+rVV10": 0.27, "PBEsol": 0.19, "RPBE": -0.14}, "with zero-point energies": {"r²SCAN": 0.21, "r²SCAN+rVV10": 0.29, "PBEsol": 0.21, "RPBE": -0.11}}, "from HF, leaving H₂": {"static": {"r²SCAN": 3.01, "r²SCAN+rVV10": 3.09, "PBEsol": 2.99, "RPBE": 2.56}, "with zero-point energies": {"r²SCAN": 2.95, "r²SCAN+rVV10": 3.03, "PBEsol": 2.93, "RPBE": 2.5}}}, "binding energy, eV": {"static": {"r²SCAN": 5.84, "r²SCAN+rVV10": 5.91, "PBEsol": 5.52, "RPBE": 5.2}, "with zero-point energies": {"r²SCAN": 5.86, "r²SCAN+rVV10": 5.92, "PBEsol": 5.53, "RPBE": 5.22}}, "agreement": "r²SCAN, r²SCAN+rVV10, PBEsol and RPBE put the static binding energy from 5.20 to 5.91 eV, a spread of 12% of r²SCAN's value.", "log₁₀ of the vacancies per host atom that would trap half of the guests": {"100 °C": {"r²SCAN": -79.2, "r²SCAN+rVV10": -80.1, "PBEsol": -74.9, "RPBE": -70.6}, "400 °C": {"r²SCAN": -44.0, "r²SCAN+rVV10": -44.5, "PBEsol": -41.6, "RPBE": -39.2}, "800 °C": {"r²SCAN": -27.7, "r²SCAN+rVV10": -28.0, "PBEsol": -26.2, "RPBE": -24.7}}, "in r²SCAN": {"form": "The guest is on a site of N, 0.07 Å from its centre.", "guest's nearest atoms' distances, Å": {"Al": [2.04, 2.29, 2.29], "Ti": [2.22, 2.22, 2.41]}, "guest's Bader charge, e": -0.95, "guest's Bader volume, Å³": 10.0, "quanta of the guest's vibrations, meV": [29, 34, 46], "relaxation volume, Å³": 3.9, "strain energy of the fixed cell, eV": 0.01, "atoms around the guest (x y z from it, Å)": "Al 0.00 0.00 2.04; Ti -2.21 0.00 -0.17; Ti 2.21 0.00 -0.17; Al 0.00 2.29 -0.18; Al 0.00 -2.29 -0.18; Ti 0.00 0.00 -2.41; N 0.00 2.03 1.76; N 0.00 -2.03 1.76; N -2.05 0.00 2.00; N 2.05 0.00 2.00; N 2.05 2.07 -0.28; N -2.05 -2.07 -0.28; N 2.05 -2.07 -0.28; N -2.05 2.07 -0.28; N 0.00 -2.06 -2.12; N 0.00 2.06 -2.12; N 2.06 0.00 -2.35; N -2.06 0.00 -2.35"}}, "at the Ti vacancy": {"lone vacancy's formation energy, eV": {"r²SCAN": 2.19, "r²SCAN+rVV10": 2.36, "PBEsol": 2.95, "RPBE": 2.07}, "solution energy, with the making of the vacancy, eV": {"from F₂ gas": {"static": {"r²SCAN": 2.58, "r²SCAN+rVV10": 2.63, "PBEsol": 3.55, "RPBE": 2.93}, "with zero-point energies": {"r²SCAN": 2.63, "r²SCAN+rVV10": 2.67, "PBEsol": 3.59, "RPBE": 2.98}}, "from HF, leaving H₂": {"static": {"r²SCAN": 5.41, "r²SCAN+rVV10": 5.45, "PBEsol": 6.35, "RPBE": 5.63}, "with zero-point energies": {"r²SCAN": 5.37, "r²SCAN+rVV10": 5.41, "PBEsol": 6.31, "RPBE": 5.6}}}, "binding energy, eV": {"static": {"r²SCAN": 1.48, "r²SCAN+rVV10": 1.58, "PBEsol": 1.3, "RPBE": 1.09}, "with zero-point energies": {"r²SCAN": 1.47, "r²SCAN+rVV10": 1.57, "PBEsol": 1.29, "RPBE": 1.08}}, "agreement": "r²SCAN, r²SCAN+rVV10, PBEsol and RPBE put the static binding energy from 1.09 to 1.58 eV, a spread of 33% of r²SCAN's value.", "log₁₀ of the vacancies per host atom that would trap half of the guests": {"100 °C": {"r²SCAN": -20.0, "r²SCAN+rVV10": -21.4, "PBEsol": -17.6, "RPBE": -14.8}, "400 °C": {"r²SCAN": -11.2, "r²SCAN+rVV10": -11.9, "PBEsol": -9.8, "RPBE": -8.3}, "800 °C": {"r²SCAN": -7.1, "r²SCAN+rVV10": -7.5, "PBEsol": -6.2, "RPBE": -5.3}}, "the lone vacancy, in r²SCAN": "Its lowest form found isn't the plain one. Site with no atom of its own within 0.7 Å: Al (2.9 Å from the emptied site). An atom of Al (0.1 Å from the emptied site) stands on a site of Ti.", "in r²SCAN": {"form": "The guest is on a site of Al, 0.69 Å from its centre. An atom of Al (3.1 Å from the guest) stands on a site of Ti.", "guest's nearest atoms' distances, Å": {"Ti": [2.05, 2.14], "N": [2.1, 2.17, 2.18, 2.54, 2.61], "Al": [2.49]}, "guest's Bader charge, e": -0.73, "guest's Bader volume, Å³": 8.8, "quanta of the guest's vibrations, meV": [37, 53, 64], "relaxation volume, Å³": 3.0, "strain energy of the fixed cell, eV": 0.01, "atoms around the guest (x y z from it, Å)": "Ti -1.35 0.34 -1.51; N -2.00 0.40 0.50; Ti -1.39 -1.58 0.33; N 0.65 0.36 -2.04; N 0.60 -2.09 0.24; Al 0.59 -1.69 -1.74; N 0.51 0.32 2.47; N 0.52 2.55 0.22; N 2.74 0.32 0.34; Ti -1.52 2.35 0.33; Al -1.52 0.34 2.37; N -1.49 -1.72 -1.82; Ti 0.54 -1.73 2.33; Al 0.57 2.35 -1.75; Al 2.56 0.33 -1.69; Ti 2.54 -1.76 0.35; Ti 0.52 2.35 2.31; N -1.53 2.39 -1.84; N -1.56 -1.74 2.49; Al 2.52 0.32 2.32"}}}, "run_times": ["a perfect crystal, relaxed in r²SCAN in VASP, 4 runs (1 to 8 atoms): 50 to 2,509 s each on 32 vCPUs (AMD EPYC).", "a perfect crystal, relaxed in PBEsol in VASP, 3 runs (1 to 8 atoms): 27 to 818 s each on 32 vCPUs (AMD EPYC).", "a perfect crystal, relaxed in RPBE in VASP, 3 runs (1 to 8 atoms): 27 to 925 s each on 32 vCPUs (AMD EPYC).", "a perfect crystal, relaxed in r²SCAN+rVV10 in VASP, 3 runs (1 to 8 atoms): 52 to 1,733 s each on 32 vCPUs (AMD EPYC).", "a reference gas, relaxed in r²SCAN in VASP, with its vibrations, 4 runs (2 atoms): 197 to 355 s each on 16 vCPUs (AMD EPYC, Intel Xeon).", "a reference gas, relaxed in PBEsol in VASP, with its vibrations, 4 runs (2 atoms): 131 to 195 s each on 16 vCPUs (AMD EPYC, Intel Xeon).", "a reference gas, relaxed in RPBE in VASP, with its vibrations, 4 runs (2 atoms): 90 to 185 s each on 16 vCPUs (AMD EPYC).", "a reference gas, relaxed in r²SCAN+rVV10 in VASP, with its vibrations, 4 runs (2 atoms): 550 to 1,448 s each on 16 vCPUs (AMD EPYC).", "single points in r²SCAN and r²SCAN+rVV10 in VASP, with Bader charges by critic2, and r²SCAN's levels on the fine mesh, 12 runs (127 to 129 atoms): 3,148 to 9,256 s each on 32 vCPUs (AMD EPYC, Intel Xeon).", "a PBEsol single point in VASP, on the coarse mesh, 12 runs (127 to 129 atoms): 578 to 1,342 s each on 16 vCPUs (AMD EPYC, Intel Xeon).", "a RPBE single point in VASP, on the coarse mesh, 12 runs (127 to 129 atoms): 612 to 1,480 s each on 16 vCPUs (AMD EPYC, Intel Xeon).", "a search for forms and paths with the learned potential PET-OMat-S 1.0, which only proposes structures (129 atoms): 1,032 s on 8 vCPUs (AMD EPYC).", "a search for forms and paths with the learned potential PET-MAD-S 1.6, which only proposes structures (129 atoms): 2,121 s on 8 vCPUs (AMD EPYC).", "the choice of the next runs, with any further paths from the learned potential PET-OMat-S 1.0, 5 runs: 2 to 3 s each on 4 vCPUs (AMD EPYC, Intel Xeon).", "a r²SCAN single point in VASP, to screen a proposed structure, 43 runs (127 to 129 atoms): 497 to 1,456 s each on 16 vCPUs (AMD EPYC, Intel Xeon).", "a r²SCAN relaxation in VASP, with the guest's force constants, 9 runs (128 to 129 atoms): 1,400 to 4,023 s each on 32 vCPUs (AMD EPYC, Intel Xeon).", "a r²SCAN search for a saddle in VASP, with the guest's force constants and a descent to its ends, 4 runs (129 atoms): 2,699 to 4,342 s each on 32 vCPUs (AMD EPYC, Intel Xeon).", "PBEsol single points in VASP, with and without spin, 5 runs (128 to 129 atoms): 1,513 to 2,470 s each on 16 vCPUs (AMD EPYC, Intel Xeon).", "a search for single sites' forms with the learned potential PET-MAD-S 1.6, which only proposes structures, 3 runs (127 atoms): 409 to 637 s each on 4 vCPUs (AMD EPYC, Intel Xeon).", "a search for single sites' forms with the learned potential PET-OMat-S 1.0, which only proposes structures, 6 runs (127 atoms): 45 to 421 s each on 4 vCPUs (AMD EPYC, Intel Xeon).", "a r²SCAN relaxation in VASP, 4 runs (127 atoms): 893 to 1,610 s each on 32 vCPUs (AMD EPYC, Intel Xeon).", "a search for the guest's forms at a vacancy with the learned potential PET-OMat-S 1.0, which only proposes structures, 6 runs (128 atoms): 125 to 748 s each on 8 vCPUs (AMD EPYC, Intel Xeon).", "a search for the guest's forms at a vacancy with the learned potential PET-MAD-S 1.6, which only proposes structures, 3 runs (128 atoms): 171 to 591 s each on 8 vCPUs (AMD EPYC, Intel Xeon)."]}